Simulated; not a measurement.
{"formula": "MgHg(SO4)2", "space_group": "C2/m", "property": "orbital make-up of the electronic states", "method": {"name": "r²SCAN, with Löwdin's projections of the states", "program": "our DFT code", "known_error": "In our tests on 61 crystals, our DFT code and VASP agreed within 0.05 eV on a centre and 1 point on a share nine times in ten, but another choice of orbitals often changes a share by 10 to 60% of itself, and typically moves a centre by 0.1 eV, or by 0.3 for an early metal's d and 0.7 for a metal's p."}, "notes": ["Our DFT code projects the states on free atoms' orbitals, made orthogonal by Löwdin's method, and our own script averages over energy, so counts and shares are approximate.", "A shell's centre is the mean energy of the middle 80% of its filled states, over all its element's atoms, and its marks are the means around their 10% and 90% points. Its count includes its share of the bonds, so a formally empty shell has one too.", "What a shell has below the lowest energy that is counted, as in the 2s bands of N, O and F, is left out, so its count can be short.", "Energies are from the valence-band top, and states are counted down to −12 eV, or −17 for Hg 5d. A shell may have gaps between its marks, so its centre is a mean and needn't be a level. Weight in a distant band can pull a mark far out, and the centre too.", "The shares of the highest filled and the lowest empty state are means over any states that are degenerate with them. Those within 0.3 eV can differ, since a flatter band nearby can outweigh that state.", "These states are calculated without spin–orbit coupling, which would split Hg 5d.", "The remaining notes are on the crystal's structure and ground state.", "The gap in r²SCAN is typically 20 to 30% too narrow, by our tests."], "caution": "Some of these results are doubtful; see the notes after them.", "structure": {"cell": {"a": 8.257, "b": 5.309, "c": 7.177, "beta": 96.14}, "sites": [["Mg", "2a", 0, 0, 0], ["Hg", "2c", 0, 0, 0.5], ["S", "4i", 0.3379, 0, 0.7768], ["O", "4i", 0.2247, 0, 0.918], ["O", "4i", 0.252, 0, 0.5808], ["O", "8j", 0.0583, 0.2723, 0.2071]], "relaxed_in": "r²SCAN", "starting_structure": "a guess, made by putting other elements into another crystal's structure, and relaxing or resizing it with learned potentials"}, "values": {"filled_shells": {"Hg 5d": {"electrons_per_atom": 9.9, "centre_eV": -4.81, "lower_mark_eV": -6.3, "upper_mark_eV": -2.8}, "S 3p": {"electrons_per_atom": 1.2, "centre_eV": -6.3, "lower_mark_eV": -7.5, "upper_mark_eV": -3.4}, "O 2p": {"electrons_per_atom": 5.0, "centre_eV": -3.12, "lower_mark_eV": -7.3, "upper_mark_eV": -0.5}}, "shares_within_0.3_eV_of_the_valence_band_top_percent": {"O 2p": 92, "Hg 5d": 6, "the rest": 2}, "shares_within_0.3_eV_of_the_conduction_band_bottom_percent": {"O 2p": 19, "Hg 5d": 4, "S 3p": 2, "the rest": 76}, "shares_of_the_highest_filled_state_percent": {"O 2p": 96, "Hg 5d": 4, "the rest": 1}, "shares_of_the_lowest_empty_state_percent": {"O 2p": 16, "Hg 5d": 4, "S 3p": 1, "the rest": 78}}, "ground_state": {"method": "r²SCAN", "program": "our DFT code", "energy_above_hull_meV_per_atom": 0, "magnetic_order": "none"}, "notes_on_the_results": {"notes": ["The rest of the states lies in shells that aren't named, such as most elements' outer s, or in no orbital, as between the atoms. At the conduction-band bottom it is so large that the named shells are a poor description. Most metals' empty p shells aren't projected on, so their neighbours' counts and shares take in part of that weight."]}, "run_times": {"this_property": ["Our DFT code, r²SCAN single point with density of states (12 atoms, 144 k-points, 1,352-point k-mesh for the density of states): 16 s on 16 vCPUs (Intel Xeon)."]}}